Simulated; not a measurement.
{"property": "nucleation of a metal on a surface: a small cluster, flat against heaped", "metal": "Ag", "atoms": 3, "substrate": "monolayer WSe₂", "series": ["Ag clusters on monolayer WSe₂, by the number of atoms", "Clusters of 3 atoms on monolayer WSe₂, by the metal", "Clusters of 3 Ag atoms, by the substrate"], "slab": "It's one free-standing layer. Its cell has 48 atoms.", "method": "Plane-wave PAW DFT, with a dipole correction, a 2×2 k-mesh and 0.03 eV of Gaussian smearing, from which the energies are extrapolated to none. r²SCAN+rVV10 (cutoff 450 eV) chose the structures. PBEsol (420 eV) and rev-vdW-DF2 (420 eV) relaxed those again wherever they give a value, with no wider search. Each of these has its own lattice constant. In the DFT code each final energy had a search for lower electronic states with collinear spins, which doesn't try every magnetic order. There is no spin–orbit, zero-point or thermal term, and no vibrations were calculated. The free atom is in each method's lowest state, which needn't be the real atom's.", "search": "The learned potentials PET-MAD-S v1.6.0 and PET-OMat-S v1.0.0 (with D3) and a third one relaxed 370 random, grown and altered starts, and any that split or came within 4.3 Å of its periodic image was dropped. r²SCAN+rVV10 at 450 eV on a 1×1 k-mesh shifted off Γ began to relax 17 of their low structures, and went on with 8, of which 4 had the full settings. A potential also chose some of the relaxations' steps, but every structure here ends on DFT's own forces (at most 0.06 eV/Å, or 0.08 in the other relaxed methods).", "definitions": "A cluster is heaped if an atom sits on top of others, or stands over 1.2 Å above one and clearly further from the slab, so an upright one counts. Any other is called flat, and can be tilted, puckered or even three-dimensional. Either may be a saddle. One under which a bond of the slab has parted counts apart, as reacted. Reactions, alloying and defects weren't searched for. But for their difference, the energies are of the lower of flat and heaped, and a positive binding is a gain.", "known_errors": "This method missed our own marks against measurements. In r²SCAN+rVV10, dimers' binding on metals had a median error of 47% (0.09 eV; always guessing the measured median gives 34%), too strong in 6 of 14, with the right sign in 10 of 11 changes over 0.1 eV. Lone atoms' binding, nearly all on metals, had a median error of 26% (0.53 eV; always guessing the measured median gives 15%), too strong in 21 of 26, with the right sign in 48 of 62 changes over 0.1 eV. Whether the flat cluster of six is the lower gave the observed wetting in 50 of 59 pairs, and wrongly said 'wets' in 9 and 'does not wet' in 0, while guessing that metals alone are wetted gets 50. No nitride, silica or passivated face was among these. A search of twice the effort from another seed, on 25 random pairs of this sort, ended over 0.1 eV lower for 8 of 129 structures and as much higher for 1 (by at most 1.2 eV, or 11% of that one's binding against free atoms). It found 6 forms that the first hadn't, and missed 3. With a denser mesh (and a metal one layer thicker) or a wider sheet, the binding per atom of 12 clusters of four against free atoms moved by at most 0.09 eV (2%). Heaped less flat moved by at most 0.11 eV (10% of its mean size), but for one case whose new search missed the lowest heap, by 2.0 eV.", "energies_eV": {"heaped less flat, for the whole cluster (positive if flat is lower)": {"r²SCAN+rVV10": -0.21, "PBEsol": -0.28}, "binding per atom, against lone adatoms": {"r²SCAN+rVV10": 0.76, "PBEsol": 0.77, "rev-vdW-DF2": 0.72}, "binding of the last atom, against a lone adatom": {"r²SCAN+rVV10": 1.1, "PBEsol": 1.11, "rev-vdW-DF2": 0.93}, "energy per atom over the bulk metal": {"r²SCAN+rVV10": 1.7, "PBEsol": 1.62, "rev-vdW-DF2": 1.46}, "binding per atom, against free atoms": {"r²SCAN+rVV10": 1.47, "PBEsol": 1.47, "rev-vdW-DF2": 1.3}}, "agreement_on_the_sign": {"heaped less flat, for the whole cluster (positive if flat is lower)": "all 2 methods agree", "binding per atom, against lone adatoms": "all 3 methods agree"}, "changes_of_form": ["In rev-vdW-DF2 the flat cluster became heaped."], "structures_in_r²SCAN+rVV10": {"surface_cell_ang": [[13.2, 0.0], [6.6, 11.43]], "flat": {"shape": "planar", "raised_atoms": 0, "distances_between_neighbours_ang": [2.64, 2.65, 2.81], "each_atom's_nearest_in_the_slab_ang": ["Se 2.92, Se 3.06, Se 3.13", "Se 3.15, Se 3.23", "Se 2.88, Se 3.14, Se 3.17"], "heights_over_the_clean_slab's_highest_atom_but_H_ang": [2.35, 2.72, 2.38], "largest_move_of_a_slab_atom_but_H_ang": 0.04, "bader_charge_e": 0.35, "atoms'_Hirshfeld_moments_muB": [-0.2, 0.0, -0.2], "moment_of_the_cell_muB": -1.0, "highest_filled_and_lowest_empty_level_on_the_mesh_from_the_vacuum_eV": [-3.77, -3.61], "binding_within_the_cluster_lifted_off_and_frozen_eV": 2.87, "binding_of_that_frozen_cluster_to_the_slab_eV": 1.32, "distance_to_its_periodic_image_ang": 10.4, "atoms_from_its_middle_ang": ["Ag 1.35 -0.83 -0.13", "Ag -1.27 -0.75 0.23", "Ag -0.08 1.58 -0.10"], "nearest_slab_atoms_ang": ["Se 1.35 0.86 -2.50", "Se 2.97 -1.99 -2.45", "Se -0.33 -2.02 -2.49", "Se -1.99 0.85 -2.48", "Se -0.31 3.69 -2.46"]}, "heaped": {"shape": "planar", "raised_atoms": 1, "distances_between_neighbours_ang": [2.6, 2.65, 2.8], "each_atom's_nearest_in_the_slab_ang": ["Se 2.62", "Se 4.82", "Se 2.88, Se 2.94, Se 2.94"], "heights_over_the_clean_slab's_highest_atom_but_H_ang": [2.39, 4.53, 2.24], "largest_move_of_a_slab_atom_but_H_ang": 0.05, "bader_charge_e": 0.28, "atoms'_Hirshfeld_moments_muB": [0.1, 0.1, 0.2], "moment_of_the_cell_muB": 1.0, "highest_filled_and_lowest_empty_level_on_the_mesh_from_the_vacuum_eV": [-3.49, -3.31], "binding_within_the_cluster_lifted_off_and_frozen_eV": 2.88, "binding_of_that_frozen_cluster_to_the_slab_eV": 1.53, "distance_to_its_periodic_image_ang": 10.8, "atoms_from_its_middle_ang": ["Ag -1.24 0.70 -0.66", "Ag 0.03 -0.04 1.48", "Ag 1.20 -0.66 -0.82"], "nearest_slab_atoms_ang": ["Se -2.11 1.25 -3.07", "Se 2.82 -1.59 -3.01", "Se 1.20 1.25 -3.05", "Se -0.45 -1.61 -3.05"]}}, "lone_adatom": {"binding_against_the_free_atom_eV": {"r²SCAN+rVV10": 0.71, "PBEsol": 0.69, "rev-vdW-DF2": 0.59}, "in_r²SCAN+rVV10": {"each_atom's_nearest_in_the_slab_ang": ["Se 2.88, Se 2.88, Se 2.88"], "heights_over_the_clean_slab's_highest_atom_but_H_ang": [2.17], "largest_move_of_a_slab_atom_but_H_ang": 0.01, "bader_charge_e": 0.12, "atoms'_Hirshfeld_moments_muB": [0.5], "moment_of_the_cell_muB": 1.0, "highest_filled_and_lowest_empty_level_on_the_mesh_from_the_vacuum_eV": [-4.29, -3.78]}}, "free_atom's_unpaired_electrons": {"r²SCAN+rVV10": 1.0, "PBEsol": 1.0, "rev-vdW-DF2": 1.0, "HSE06+D3(BJ)": 1.0}, "bulk_metal_cohesive_energy_eV": {"r²SCAN+rVV10": 3.17, "PBEsol": 3.09, "rev-vdW-DF2": 2.77}, "clean_slab_in_r²SCAN+rVV10": {"band_edges_from_the_vacuum_on_a_3x3_mesh_through_Gamma_eV": [-5.35, -3.64]}, "other_runs": "Those of the lone adatom, the clean slab and the other references are in this pair's record of two atoms, and each smaller cluster's in its own.", "run_times": ["relaxations with a learned potential, and not DFT, 4 runs (51 atoms): 1 to 12 s each on one shared H100.", "search for a cluster's structures on the learned potential PET-MAD-S v1.6.0 (51 atoms): 256 s on 8 vCPUs (AMD EPYC).", "search for a cluster's structures on the learned potential PET-OMat-S v1.0.0 (51 atoms): 173 s on 8 vCPUs (AMD EPYC).", "r²SCAN+rVV10 points of a first look at a cluster, in the DFT code, 8 runs (51 atoms): 94 to 194 s each on 8 vCPUs (AMD EPYC).", "r²SCAN+rVV10 points of a first look at a cluster (first steps chosen on PET-MAD-S v1.6.0, corrected to them), in the DFT code, 2 runs (51 atoms): 121 to 177 s each on 8 vCPUs (AMD EPYC).", "r²SCAN+rVV10 points of a first look at a cluster (first steps chosen on PET-OMat-S v1.0.0, corrected to them), in the DFT code, 7 runs (51 atoms): 92 to 170 s each on 8 vCPUs (AMD EPYC).", "r²SCAN+rVV10 points that relax a cluster, in the DFT code, 4 runs (51 atoms): 81 to 139 s each on 8 vCPUs (AMD EPYC, Intel Xeon).", "r²SCAN+rVV10 points that relax a cluster (first steps chosen on PET-OMat-S v1.0.0, corrected to them), in the DFT code, 2 runs (51 atoms): 123 to 146 s each on 8 vCPUs (AMD EPYC).", "r²SCAN+rVV10 points that relax a cluster (first steps chosen on PET-MAD-S v1.6.0, corrected to them), in the DFT code (51 atoms): 157 s on 8 vCPUs (AMD EPYC).", "r²SCAN+rVV10 points that relax a cluster, with the search for lower states, in the DFT code, 2 runs (51 atoms): 599 to 733 s each on 16 vCPUs (AMD EPYC).", "r²SCAN+rVV10 points that relax a cluster, with the search for lower states (first steps chosen on PET-MAD-S v1.6.0, corrected to them), in the DFT code (51 atoms): 536 s on 16 vCPUs (AMD EPYC).", "r²SCAN+rVV10 points that relax a cluster, with the search for lower states (first steps chosen on PET-OMat-S v1.0.0, corrected to them), in the DFT code (51 atoms): 433 s on 16 vCPUs (AMD EPYC).", "PBEsol points that relax a cluster, with the search for lower states, in the DFT code (51 atoms): 180 s on 16 vCPUs (AMD EPYC).", "rev-vdW-DF2 points that relax a cluster, with the search for lower states, in the DFT code (51 atoms): 536 s on 16 vCPUs (AMD EPYC).", "r²SCAN+rVV10 single points of a cluster lifted off its slab, with the search for lower states, in the DFT code, 2 runs (3 atoms): 42 to 50 s each on 8 vCPUs (AMD EPYC).", "PBEsol points that relax a cluster, with the search for lower states (first steps chosen on PET-OMat-S v1.0.0, corrected to them), in the DFT code (51 atoms): 269 s on 16 vCPUs (AMD EPYC).", "rev-vdW-DF2 points that relax a cluster, with the search for lower states (first steps chosen on PET-OMat-S v1.0.0, corrected to them), in the DFT code (51 atoms): 299 s on 16 vCPUs (AMD EPYC)."]}